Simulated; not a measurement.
{"formula": "AgGaSnTe4", "space_group": "I-4", "property": "Seebeck coefficient against doping and temperature", "of": {"carriers": "electrons"}, "method": {"name": "Boltzmann equation at a constant relaxation time, on r²SCAN's bands with spin–orbit coupling and without rVV10", "program": "The DFT code and BoltzTraP2 26.3.1", "known_error": "In our tests on 18 doped crystals with gaps under 1 eV in r²SCAN, it missed 76 measured coefficients by 24 μV/K in the median, and nine in ten by under 100."}, "notes": ["BoltzTraP2 interpolated the bands from 143 k-points that symmetry leaves distinct, and misses further points near the edges by about 1 meV.", "Each mass is that of one parabolic band with as many electrons and the same conductivity or Seebeck coefficient. Those are of the electrons alone, and count the undoped crystal's own among them.", "The values without an axis are for grains of all orientations side by side.", "While one sign of carrier conducts, the coefficient depends on how the relaxation time changes with energy, and not on its length. The second set of values has scattering in proportion to the density of states, which in doped crystals missed measurements by more, nearly always falling short, and sometimes had the wrong sign.", "Doping only moves the Fermi level in the static crystal's bands, which is crude at 10²¹ per cm³. Phonon drag and polarons are left out, and whether the crystal can be so doped or so heated isn't calculated.", "The remaining notes are on the crystal's structure and ground state.", "r²SCAN+rVV10 puts Cu's and Ag's filled d levels too high, so such a compound's gap is typically 0.6 to 1.1 eV too narrow, and can close.", "With spin–orbit coupling a gap in r²SCAN+rVV10 is usually too narrow, so it needn't be nearer the real one than the gap without."], "caution": "Some of these results are doubtful; see the notes after them.", "structure": {"cell": {"a": 6.221, "c": 11.883}, "sites": [["Ag", "2a", 0, 0, 0], ["Ga", "2c", 0, 0.5, 0.25], ["Sn", "2b", 0, 0, 0.5], ["Te", "8g", 0.2374, 0.2626, 0.6422]], "relaxed_in": "r²SCAN+rVV10", "starting_structure": "a guess, made by putting other elements into another crystal's structure, and relaxing or resizing it with learned potentials"}, "values": {"net_doping_per_cm3": [1e+18, 1e+19, 1e+20, 1e+21], "seebeck_coefficient_microvolt_per_K": {"300 K": [-382, -195, -68, -44], "600 K": [-486, -300, -148, -77], "900 K": [-198, -372, -216, -101]}, "seebeck_coefficient_with_scattering_by_density_of_states_microvolt_per_K": {"300 K": [-327, -144, -19, 19], "600 K": [-407, -222, -56, 18], "900 K": [-143, -267, -101, 8]}, "seebeck_coefficient_by_axis_microvolt_per_K": {"a": {"300 K": [-383, -195, -70, -48], "600 K": [-488, -304, -155, -84], "900 K": [-157, -379, -227, -108]}, "c": {"300 K": [-381, -194, -66, -35], "600 K": [-483, -294, -138, -63], "900 K": [-266, -363, -200, -86]}}, "conductivity_over_relaxation_time_1e18_per_ohm_m_s": {"300 K": [0.063, 0.61, 5.0, 32], "600 K": [0.055, 0.53, 4.6, 29], "900 K": [0.11, 0.45, 3.9, 26]}, "conductivity_over_relaxation_time_by_axis_1e18_per_ohm_m_s": {"a": {"300 K": [0.053, 0.52, 4.3, 31], "600 K": [0.047, 0.45, 4.0, 28], "900 K": [0.1, 0.4, 3.5, 25]}, "c": {"300 K": [0.083, 0.8, 6.5, 33], "600 K": [0.071, 0.69, 5.8, 30], "900 K": [0.12, 0.55, 4.7, 26]}}, "undoped_seebeck_coefficient_microvolt_per_K": {"300 K": 178, "600 K": -1, "900 K": -10}, "undoped_seebeck_coefficient_with_scattering_by_density_of_states_microvolt_per_K": {"300 K": 536, "600 K": 96, "900 K": -3}, "undoped_seebeck_coefficient_by_axis_microvolt_per_K": {"a": {"300 K": 379, "600 K": 93, "900 K": 39}, "c": {"300 K": -311, "600 K": -183, "900 K": -103}}, "undoped_conductivity_over_relaxation_time_1e18_per_ohm_m_s": {"300 K": 7.8e-06, "600 K": 0.0071, "900 K": 0.1}, "undoped_conductivity_over_relaxation_time_by_axis_1e18_per_ohm_m_s": {"a": {"300 K": 8.3e-06, "600 K": 0.007, "900 K": 0.098}, "c": {"300 K": 6.9e-06, "600 K": 0.0072, "900 K": 0.1}}, "undoped_carriers_of_each_sign_per_cm3": {"300 K": 51000000000000.0, "600 K": 6.5e+16, "900 K": 1.2e+18}, "fermi_level_above_the_conduction_band_bottom_eV": {"300 K": [-0.05, 0.02, 0.16, 0.4], "600 K": [-0.16, -0.04, 0.13, 0.37], "900 K": [-0.27, -0.13, 0.07, 0.34]}, "conductivity_mass_in_electron_masses": {"300 K": [0.45, 0.46, 0.56, 0.89], "600 K": [0.52, 0.53, 0.61, 0.97], "900 K": [0.64, 0.65, 0.72, 1.1]}, "seebeck_mass_in_electron_masses": {"300 K": [0.42, 0.43, 0.5, 1.5], "600 K": [0.5, 0.51, 0.65, 1.3], "900 K": [0.67, 0.68, 0.79, 1.2]}, "highest_power_factor_over_relaxation_time_1e10_W_per_m_K2_s": {"300 K": 6.0, "600 K": 18, "900 K": 28}, "doping_at_that_power_factor_per_cm3": {"300 K": 1e+21, "600 K": 7e+20, "900 K": 6e+20}, "seebeck_coefficient_at_that_power_factor_microvolt_per_K": {"300 K": -44, "600 K": -89, "900 K": -125}, "with_a_coefficient_of_at_least_100_microvolt_per_K": {"highest_power_factor_over_relaxation_time_1e10_W_per_m_K2_s": {"300 K": 2.5, "600 K": 17}, "doping_at_that_power_factor_per_cm3": {"300 K": 3e+19, "600 K": 5e+20}, "seebeck_coefficient_at_that_power_factor_microvolt_per_K": {"300 K": -131, "600 K": -100}}, "gap_of_these_bands_eV": 0.59}, "ground_state": {"method": "r²SCAN+rVV10", "program": "dft", "energy_above_hull_meV_per_atom": 11, "magnetic_order": "none"}, "notes_on_the_results": {"notes": ["The undoped crystal's own electrons and holes change the coefficient by 10 μV/K or more up to 10¹⁹ per cm³ at 900 K, and the second set's often at heavier doping and lower temperature too. Those values hang on the gap, and on giving electrons and holes the same relaxation time. r²SCAN usually makes a gap too narrow. HSE06 gives these bands a gap of 0.96 eV.", "The bands have a gap of 0.59 eV, against a gap of 0.82 eV without spin–orbit coupling.", "Within 0.3 eV of their bottom, the conduction bands have minima at the zone-boundary point k = (0, 0, 1) (one valley), at the zone-boundary point k = (0.5, 0.5, 0) (2 valleys, in one spin–orbit branch, 0.21 eV higher), at Γ (one valley, 0.23 eV higher) and at the zone-boundary point k = (0.5, 0.5, 0) (2 valleys, in one spin–orbit branch, 0.26 eV higher). Here k is in the reciprocal axes of the conventional cell. Valleys with a barrier of under 15 meV between them count as one. Where the coupling parts the spins, a valley that is named for a point may lie beside it.", "The undoped values hang on the gap, and the coefficient above all on the assumption that electrons and holes have the same relaxation time. At 600 K the two sets disagree even in its sign, so the bands alone don't settle it. At 300 and 600 K they hold only for a perfect crystal, since a real one's defects can outnumber so few carriers. At 300 K the coefficient can be tens of μV/K off, since the sums count no state over 18 kT from the Fermi level.", "The highest power factor is sought among the dopings of 10¹⁷ to 10²¹ per cm³ that give the coefficient the carriers' own sign, and leave the Fermi level within 0.5 eV of the gap. At 300 and 600 K its coefficient is under 100 μV/K in size, so the carriers' own conduction of heat would leave a poor thermoelectric."]}, "run_times": {"this_property": ["r²SCAN single point, 2 runs (7 atoms): 8 s (36 k-points) and 17 s (200 k-points) on 4 vCPUs (AMD EPYC).", "r²SCAN single point with band energies, 2 runs (7 atoms, 5×5×5 k-mesh): 10 s (bands at 6 k-points) and 30 s (bands at 87 k-points) on 4 vCPUs (AMD EPYC).", "r²SCAN+SOC single point with band energies, 3 runs (7 atoms, 75 k-points): from 31 s (bands at 34 k-points) to 54 s (bands at 106 k-points) on 16 vCPUs (Intel Xeon), summing to 1.9 min.", "r²SCAN+SOC single point with band energies (7 atoms, 75 k-points, bands at 3 k-points): 30 s on 4 vCPUs (Intel Xeon).", "BoltzTraP2, band interpolation and Boltzmann transport (7 atoms, 10 bands, 143 irreducible k-points): 10 s on 4 vCPUs (Intel Xeon).", "BoltzTraP2, band interpolation and search for valleys (7 atoms, 10 bands, 143 irreducible k-points): 9 s on 4 vCPUs (Intel Xeon).", "Together these used 39 vCPU-minutes."]}}